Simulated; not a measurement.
{"property": "energy of a planar fault", "host": "GaN", "host_structure": "zinc-blende", "fault": "antiphase boundary on (1 1 2)", "series": ["The antiphase boundary on (1 1 2) in zinc-blende crystals", "Planar faults in zinc-blende GaN"], "definition": "The energy is the excess over the perfect crystal, for each unit of the fault's area. The two elements change places across the boundary, so that as built like atoms bond, as many of each. The cell's two boundaries aren't equivalent, and the energy is their mean. As it relaxed, its two sides moved 0.7 Å sideways from the ideal structure's.", "method": "r²SCAN, with plane waves and PAW, in a periodic cell of 128 atoms with no vacuum, and two boundaries in its 59 Å. The learned potential PET-MAD relaxed 4 shaken starts, and 4 in cells doubled in the plane. r²SCAN relaxed the ideal structure, the potential's lowest and a shake of the best, with the atoms and the cell's third vector free. No atom was added or removed. The plane waves faded out smoothly about a cutoff of 510 eV, with Gaussian smearing of 0.01 eV, and energies are taken to zero width. It was relaxed on 9×4×1 k-points, and its energy is on 14×6×1. The DFT code's search for lower electronic states ran on each final structure, and included magnetic ones. HSE06, PBEsol and LDA repeated it as single points on r²SCAN's structures, at 480, 480 and 480 eV. The structures were scaled by 1.000 for PBEsol and 0.991 for LDA, which brings the pure host to that functional's own volume. HSE06 took the coarser mesh, and its energies add r²SCAN's change from that to the finer one. There is no spin–orbit coupling, and no vibration or temperature. Neighbours are listed out to 2.38 Å, or to 1.22 times the nearest one's distance if that is more.", "known_errors": "Boundaries of this sort haven't been checked against measurements. Cells half as long again moved 14 faults' energies by 1.2 mJ/m² (0.5%) on average, and at most by 9 (2.5%). A search with about three times the starts changed none of 19 boundaries drawn at random.", "doubts": ["Some of these results are doubtful; see the notes after them."], "fault_energy_mJ_per_m2": {"r2SCAN": 4050, "HSE06": 4084, "PBEsol": 3606, "LDA": 3787}, "agreement": "The methods agree on the sign. They span 478, or 12% of their mean size.", "at_the_fault_r2SCAN": {"energy_for_each_cell_of_the_plane_meV": 6265.2, "area_of_that_cell_ang2": 24.79, "on_the_coarser_mesh_mJ_per_m2": 4051, "expansion_along_the_normal_ang": 0.23, "nearest_inequivalent_atoms": [{"element": "Ga", "height_ang": -2.45, "neighbours_ang": "1 N at 1.919, 1 N at 1.949, 1 N at 1.963, 1 N at 2.157", "bader_charge_e": 1.61, "moment_muB": 0.0}, {"element": "Ga", "height_ang": -2.21, "neighbours_ang": "1 N at 1.927, 1 N at 1.949, 2 N at 2.006", "bader_charge_e": 1.62, "moment_muB": 0.0}, {"element": "N", "height_ang": -1.67, "neighbours_ang": "1 Ga at 1.898, 1 Ga at 1.951, 1 Ga at 1.966, 1 Ga at 1.978", "bader_charge_e": -1.64, "moment_muB": 0.0}, {"element": "Ga", "height_ang": -1.6, "neighbours_ang": "1 N at 1.964, 1 N at 1.973, 1 N at 1.978", "bader_charge_e": 1.15, "moment_muB": 0.0}, {"element": "Ga", "height_ang": -1.3, "neighbours_ang": "1 N at 1.936, 3 N at 1.962", "bader_charge_e": 1.63, "moment_muB": 0.0}, {"element": "N", "height_ang": -1.21, "neighbours_ang": "1 N at 1.554, 1 Ga at 1.962, 2 Ga at 2.006", "bader_charge_e": -1.11, "moment_muB": 0.0}, {"element": "Ga", "height_ang": -0.65, "neighbours_ang": "1 N at 1.915, 1 N at 1.979, 2 Ga at 2.323", "bader_charge_e": 0.69, "moment_muB": 0.0}, {"element": "Ga", "height_ang": -0.61, "neighbours_ang": "1 N at 1.951, 1 N at 1.966, 1 N at 2.053", "bader_charge_e": 1.08, "moment_muB": 0.0}, {"element": "N", "height_ang": -0.5, "neighbours_ang": "1 N at 1.255, 1 Ga at 2.053, 1 Ga at 2.157", "bader_charge_e": -0.62, "moment_muB": 0.07}, {"element": "N", "height_ang": -0.32, "neighbours_ang": "1 N at 1.554, 2 Ga at 1.962, 1 Ga at 1.979", "bader_charge_e": -1.12, "moment_muB": 0.0}]}, "starts_on_the_coarser_mesh_r2SCAN": [{"start": "the ideal structure", "atoms": 128, "energy_mJ_per_m2": 4644, "sideways_move_from_the_ideal_ang": 0.75}, {"start": "the potential's lowest", "atoms": 128, "energy_mJ_per_m2": 4052, "sideways_move_from_the_ideal_ang": 0.71, "ended": "as the one given"}, {"start": "a shake of the best", "atoms": 128, "energy_mJ_per_m2": 4052, "sideways_move_from_the_ideal_ang": 0.71}], "perfect_crystal_r2SCAN": {"space_group": "F-43m (216)", "unstrained_cell_to_which_the_indices_refer": {"a_ang": 4.499, "b_ang": 4.499, "c_ang": 4.499, "alpha": 90.0, "beta": 90.0, "gamma": 90.0}, "bulk_modulus_at_fixed_shape_and_sites_GPa": 196, "unstrained_gap_eV": 2.18, "atoms": [{"element": "Ga", "neighbours_ang": "4 N at 1.948", "bader_charge_e": 1.66}, {"element": "N", "neighbours_ang": "4 Ga at 1.948", "bader_charge_e": -1.66}]}, "structure_r2SCAN": {"space_group": "P-1 (2)", "cell_ang": [[3.181, 0.0, 0.0], [0.0, 7.792, 0.0], [0.337, -2.385, 59.23]], "atoms_ang": ["Ga 1.337 4.832 0.110", "N 1.336 2.885 0.103", "Ga -0.254 2.236 1.037", "N -0.253 0.289 1.022", "Ga 1.337 -0.360 1.950", "N 1.337 5.484 1.934", "Ga -0.254 4.835 2.865", "N -0.255 2.887 2.864", "Ga 1.336 2.239 3.799", "N 1.338 0.292 3.773", "Ga -0.252 -0.357 4.701", "N -0.254 5.486 4.688", "Ga 1.337 4.838 5.618", "N 1.333 2.889 5.630", "Ga -0.258 2.241 6.567", "N -0.249 0.295 6.522", "Ga 1.342 -0.353 7.447", "N 1.338 5.489 7.438", "Ga -0.253 4.841 8.368", "N -0.267 2.892 8.406", "Ga 1.320 2.242 9.345", "N 1.352 0.302 9.263", "Ga -0.236 -0.354 10.183", "N -0.246 5.490 10.180", "Ga 1.344 4.861 11.123", "N 1.287 2.906 11.213", "Ga -0.312 2.220 12.122", "N -0.207 0.309 11.979", "Ga 1.389 -0.292 12.970", "N 1.382 5.523 12.902", "Ga -0.199 5.110 13.968", "N -0.564 3.093 14.078", "N 1.984 2.655 15.069", "Ga 1.619 0.638 15.179", "N 0.038 0.225 16.245", "Ga 0.031 6.040 16.176", "N 1.627 5.439 17.168", "Ga 1.732 3.527 17.025", "N 0.133 2.842 17.934", "Ga 0.076 0.887 18.024", "N 1.666 0.258 18.967", "Ga 1.656 6.102 18.964", "N 0.068 5.446 19.884", "Ga 0.099 3.506 19.802", "N 1.687 2.856 20.741", "Ga 1.673 0.907 20.779", "N 0.082 0.259 21.709", "Ga 0.078 6.101 21.700", "N 1.669 5.452 22.625", "Ga 1.678 3.507 22.580", "N 0.087 2.859 23.517", "Ga 0.083 0.910 23.529", "N 1.674 0.261 24.459", "Ga 1.672 6.105 24.446", "N 0.082 5.456 25.374", "Ga 0.084 3.509 25.348", "N 1.675 2.861 26.283", "Ga 1.674 0.913 26.282", "N 0.083 0.264 27.213", "Ga 0.083 6.108 27.197", "N 1.673 5.459 28.125", "Ga 1.674 3.512 28.110", "N 0.083 2.863 29.044", "Ga 0.083 0.916 29.037", "N 1.674 0.267 29.969", "Ga 1.674 6.111 29.948", "N 0.083 5.462 30.877", "Ga 0.083 3.514 30.870", "N 1.674 2.866 31.804", "Ga 1.674 0.918 31.794", "N 0.083 0.270 32.728", "Ga 0.083 6.113 32.698", "N 1.674 5.464 33.624", "Ga 1.674 3.516 33.630", "N 0.083 2.868 34.568", "Ga 0.083 0.921 34.554", "N 1.674 0.273 35.492", "Ga 1.674 6.116 35.442", "N 0.083 5.465 36.362", "Ga 0.083 3.518 36.394", "N 1.674 2.870 37.343", "Ga 1.674 0.924 37.320", "N 0.083 0.277 38.265", "Ga 0.083 6.118 38.173", "N 1.674 5.465 39.078", "Ga 1.674 3.522 39.170", "N 0.083 2.872 40.149", "Ga 0.083 0.931 40.094", "N 1.674 0.280 41.052", "Ga 1.674 6.121 40.877", "N 0.083 5.466 41.740", "Ga 0.083 3.553 41.975", "N 1.674 2.850 42.977", "Ga 1.674 0.890 42.889", "N 0.083 0.282 43.864", "Ga 0.083 6.121 43.540", "Ga 1.674 5.034 44.838", "N 1.674 3.082 44.513", "Ga 0.083 2.473 45.488", "N 0.083 0.513 45.401", "Ga 1.674 -0.190 46.402", "N 1.674 -2.103 46.638", "Ga 0.083 5.034 47.500", "N 0.083 3.083 47.325", "Ga 1.674 2.433 48.283", "N 1.674 0.491 48.228", "Ga 0.083 -0.159 49.207", "N 0.083 -2.102 49.300", "Ga 1.674 5.037 50.204", "N 1.674 3.086 50.112", "Ga 0.083 2.439 51.057", "N 0.083 0.493 51.034", "Ga 1.674 -0.155 51.983", "N 1.674 -2.102 52.015", "Ga 0.083 5.039 52.935", "N 0.083 3.090 52.886", "Ga 1.674 2.442 53.823", "N 1.674 0.495 53.809", "Ga 0.083 -0.153 54.748", "N 0.083 -2.101 54.753", "Ga 1.674 5.042 55.679", "N 1.674 3.093 55.649", "Ga 0.083 2.445 56.583", "N 0.083 0.497 56.573", "Ga 1.674 -0.151 57.508", "N 1.674 -2.099 57.501", "Ga 0.083 5.044 58.429", "N 0.083 3.096 58.409"]}, "notes_on_the_results": {"doubts": ["The two unlike boundaries charge each other, so that in r²SCAN an electron's potential energy changes by about 1.8 eV from one to the other. So the energy depends on their spacing, and no band edges are given, as the cell's aren't a lone boundary's."]}, "run_times": ["r²SCAN relaxation of the perfect crystal, in the DFT code (2 atoms): 8 s on 8 vCPUs (AMD EPYC).", "a search of a boundary's structures on the learned potential PET-MAD (128 atoms): 122 s on 16 vCPUs (AMD EPYC).", "r²SCAN relaxation of a fault, with single points of it and of the perfect crystal, in the DFT code (128 atoms): 9,298 s on 32 vCPUs (Intel Xeon).", "HSE06 single points on r²SCAN's structures, in the DFT code (128 atoms): 5,585 s on 60 vCPUs (Intel Xeon).", "PBEsol search for the perfect crystal's volume, in the DFT code (2 atoms): 4 s on 8 vCPUs (AMD EPYC).", "PBEsol single points on r²SCAN's structures, in the DFT code, 2 runs (128 atoms): 193 to 1,055 s each on 32 vCPUs (AMD EPYC, Intel Xeon).", "LDA search for the perfect crystal's volume, in the DFT code (2 atoms): 5 s on 8 vCPUs (AMD EPYC).", "LDA single points on r²SCAN's structures, in the DFT code, 2 runs (128 atoms): 350 to 492 s each on 32 vCPUs (AMD EPYC, Intel Xeon)."]}